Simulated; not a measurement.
{"material": "Pm-3m CsAu(110) on F-43m GaSb(110)", "family": "junctions of semiconductors and insulators", "design": {"substrate": "GaSb", "film": "CsAu", "fit": 1}, "method": "One abrupt interface between two stoichiometric slabs in vacuum, at 0 K, with the film strained to the substrate. Indices are on the axes of each space group's standard setting. Each crystal was relaxed beforehand in r²SCAN+rVV10 in VASP. The learned potential PET-MAD ranked its faces and endings, and with D3 chose the arrangement, and but for magnetic metals and some other magnets set the film's thinning and inner displacements and each slab's far face, which DFT holds as they are. r²SCAN+rVV10 in our DFT code (PAW, 480 eV, dipole correction) relaxed up to 6 Å on each side of the interface, and the same atoms of each slab alone, for up to three pairs of endings. The values are those of the pair with the highest work of separation less the cost of its two cuts, which is the potential's less what the bare slabs gain in DFT. Band edges are those of the unstrained bulk crystals in HSE06, plus any spin–orbit shift from r²SCAN in VASP, lined up by the atoms' potentials in each slab's middle, and followed to the interface along any field there.", "check_against_measurements": {"summary": "The valence offsets were compared with published measurements on 103 pairs, whatever face was measured, and the conduction offsets on 40, many of them derived from measured gaps. They were 0.91 and 0.93 eV off (root mean square). Half of the valence offsets were within 0.38 eV, but 19 missed by over 1 eV, and the worst by 3.9 eV. Sorted afterwards, those with a face that is said to be made neutral by a partly filled plane, or with a warning of a field, did no better than predicting no change, and those with a gap of over 6 eV were about 1.2 eV off. The work and the dipole are unchecked. About a fifth of the library was added after this comparison: most of its magnets, ordered alloys and semimetals, every crystal of over 24 atoms, and those with Pr, Nd or a noble gas.", "properties": {"valence offset": {"bar": "missed, with a mean error in a change of 0.92 eV, against a bar of 0.35 and 1.76 for predicting no change", "least_change_taken_as_resolved": "0.95 eV"}, "conduction offset": {"bar": "missed, with a mean error in a change of 0.70 eV, against a bar of 0.35 and 1.42 for predicting no change", "least_change_taken_as_resolved": "0.95 eV"}}}, "known_limit": "Our DFT code often warns that a k-mesh, which is shifted off Γ, lacks the crystal's symmetry. For 107 bulk crystals with that warning, the HSE06 gaps were within 0.1 eV of VASP's. Its effect on the slabs is untested.", "warnings": ["Nothing tests how far the two crystals would react in time, or whether this interface could be grown. Other faces, endings or oxygen contents can give very different values."], "caution": "Some of these results are doubtful; see the notes after them.", "substrate": {"formula": "GaSb", "space_group": "F-43m", "lattice_lengths_A": [6.11, 6.11, 6.11], "face": "(110)", "cells_in_the_ending": 1, "outer_planes_before_relaxing": "GaSb, GaSb at 2.2 Å", "on_the_relaxed_bare_face": "each element's outermost atom lies at a depth of 0.0 Å for Sb and 0.8 Å for Ga", "hse06_gap_eV": 0.61, "r2scan_rvv10_gap_without_spin_orbit_coupling_eV": 0.49, "spin_orbit_coupling_included": true, "bare_ionisation_energy_eV": 4.57, "bare_electron_affinity_eV": 3.95}, "film": {"formula": "CsAu", "space_group": "Pm-3m", "lattice_lengths_A": [4.21, 4.21, 4.21], "face": "(110)", "cells_in_the_ending": 1, "outer_planes_before_relaxing": "CsAu, CsAu at 3.0 Å", "on_the_relaxed_bare_face": "each element's outermost atom lies at a depth of 0.0 Å for Cs and 0.2 Å for Au", "note": "The lattice lengths are the unstrained crystal's, and the bare levels the strained film's.", "hse06_gap_eV": 1.07, "r2scan_rvv10_gap_without_spin_orbit_coupling_eV": 1.21, "spin_orbit_coupling_included": true, "bare_ionisation_energy_eV": 3.49, "bare_electron_affinity_eV": 2.42}, "fit": "1 cell of CsAu(110) on 1 of GaSb(110), with [001] along [1-10], in 26.4 Å² and 38 atoms; the film is strained by +2.6% and +2.6% in the plane and −1.6% along its normal", "values": {"valence_offset_eV": -1.23, "conduction_offset_eV": -0.77, "work_of_separation_J_per_m2": 0.5, "shortest_distance_across_A": 2.59, "interface_dipole_eV": -2.31, "alignment": "a broken gap (type III), with the lower conduction edge in CsAu and the higher valence edge in GaSb"}, "standard_errors": {"valence_offset_eV": 0.2, "conduction_offset_eV": 0.2, "interface_dipole_eV": 0.2}, "definitions": {"valence_offset_eV": "The film's valence edge less the substrate's.", "conduction_offset_eV": "The film's conduction edge less the substrate's.", "work_of_separation_J_per_m2": "The energy to part the interface into two relaxed slabs, with the film still strained.", "shortest_distance_across_A": "The shortest distance between an atom of the substrate and one of the film.", "interface_dipole_eV": "How far joining raises the film's levels against the substrate's, from where a common vacuum level puts them.", "standard_errors": "Rough allowances for tied endings, a field in a slab, charge in r²SCAN's bands or a semimetal's gap on the k-mesh. They aren't statistical, and leave out the method's own error."}, "search": ["the learned potential PET-MAD, with D3's dispersion, relaxed 32 placings, and has a work of separation of 0.54 J/m² for this one", "GaSb ends, before relaxing and in one cell of its face, in GaSb, GaSb at 2.2 Å", "CsAu ends, before relaxing and in one cell of its face, in CsAu, CsAu at 3.0 Å"], "other_endings": [], "bonding": "shortest distance across 2.59 Å (Au–Ga, the film's atom first); contacts within 1.17 times their covalent radii and 0.7 Å of both atoms' shortest: Au–Ga 3.8 per nm² at 2.59 Å, Cs–Sb 3.8 per nm² at 3.52 Å", "structure": {"cell_A": [[4.32, 0.0, 0.0], [0.0, 6.11, 0.0], [0.0, 0.0, 60.48]], "symbols": "Ga Sb Ga Sb Ga Sb Ga Sb Ga Sb Ga Sb Ga Sb Ga Sb Ga Sb Ga Sb Ga Sb Cs Au Cs Au Cs Au Cs Au Cs Au Cs Au Cs Au Cs Au", "substrate_atoms": 22, "positions_from_the_learned_potential_A": [[4.31, 0.46, 8.38], [2.15, 1.74, 7.6], [2.16, 3.03, 9.94], [0.0, 4.57, 10.07], [0.0, 0.01, 12.21], [2.16, 1.55, 12.18], [2.16, 3.05, 14.36], [0.0, 4.58, 14.36], [0.0, 0.0, 16.52], [2.16, 1.53, 16.52], [2.16, 3.05, 18.68], [0.0, 4.58, 18.68], [0.0, 0.0, 20.84], [2.16, 1.53, 20.84], [2.16, 3.05, 23.0], [0.0, 4.58, 23.0], [4.32, 6.1, 25.18], [2.16, 1.52, 25.14], [2.17, 3.03, 27.3], [0.0, 4.56, 27.35], [4.28, 0.18, 29.34], [2.11, 1.68, 29.53], [3.65, 5.67, 52.88], [1.49, 2.61, 52.71], [3.65, 2.62, 49.87], [1.48, 5.67, 49.96], [3.65, 5.67, 46.99], [1.49, 2.62, 46.99], [3.65, 2.62, 44.06], [1.49, 5.67, 44.06], [3.65, 5.67, 41.13], [1.49, 2.62, 41.13], [3.65, 2.62, 38.2], [1.49, 5.67, 38.2], [3.61, 5.66, 35.18], [1.52, 2.6, 35.38], [3.79, 2.62, 32.5], [0.88, 5.59, 31.62]], "relaxed_positions_A": [[4.31, 0.46, 8.38], [2.15, 1.74, 7.6], [2.16, 3.03, 9.94], [0.0, 4.57, 10.07], [0.0, 0.01, 12.21], [2.16, 1.55, 12.18], [2.16, 3.05, 14.36], [0.0, 4.58, 14.36], [0.0, 0.0, 16.52], [2.16, 1.53, 16.52], [2.16, 3.05, 18.68], [0.0, 4.58, 18.68], [0.0, 0.0, 20.84], [2.16, 1.53, 20.84], [2.16, 3.05, 23.0], [0.0, 4.58, 23.0], [4.32, 6.1, 25.18], [2.16, 1.51, 25.14], [2.17, 3.02, 27.29], [-0.0, 4.55, 27.35], [4.27, 0.19, 29.32], [2.1, 1.69, 29.57], [3.66, 5.67, 52.86], [1.5, 2.62, 52.7], [3.66, 2.62, 49.86], [1.49, 5.68, 49.95], [3.66, 5.67, 46.97], [1.5, 2.62, 46.97], [3.66, 2.62, 44.04], [1.5, 5.67, 44.04], [3.66, 5.67, 41.11], [1.5, 2.62, 41.11], [3.66, 2.62, 38.18], [1.5, 5.67, 38.18], [3.62, 5.67, 35.17], [1.53, 2.6, 35.39], [3.78, 2.64, 32.51], [0.89, 5.63, 31.64]], "largest_force_eV_per_A": 0.032}, "notes_on_the_results": {"warnings": ["In r²SCAN's narrower gaps the two crystals' bands overlap, so charge that passes between them may make the offsets too small."]}, "run_times": ["structure search with the learned potential PET-MAD and D3 (38 atoms): 87 s on 16 vCPUs (AMD EPYC).", "r²SCAN+rVV10 potentials and edges of a bulk crystal in our DFT code, 2 runs (2 atoms): 4 s each on 16 vCPUs (AMD EPYC).", "HSE06 band edges of a bulk crystal in our DFT code, 2 runs (2 atoms): 5 to 8 s each on 16 vCPUs (AMD EPYC).", "r²SCAN+rVV10 relaxation of a slab in our DFT code, 3 runs (16 to 38 atoms): 22 to 86 s each on 16 vCPUs (AMD EPYC).", "r²SCAN+rVV10 single point of a slab in our DFT code, 3 runs (16 to 38 atoms): 21 to 56 s each on 16 vCPUs (AMD EPYC)."]}